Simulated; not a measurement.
{"series": "Pairs of a vacancy of O with a defect on a site of O in polar Hf0.5Zr0.5O2 with its cations ordered, at the charge +2", "what_changes": "the partner", "about": "These values are gathered from the members' own records, and the series may have further members that aren't given here. A pair of members is compared in the methods that have both. The methods disagree on it if two put it in opposite orders, each by more than any stated margin, and it's otherwise too close to tell if one is within that margin. Signs are counted likewise. A percentage is null where the mean size is within the margin. Agreement between methods doesn't show that they're right.", "quantities": [{"quantity": "the relaxation volume with the Fermi level tied to the conduction band's edge, in Å³", "methods_and_checks": ["Plane-wave PAW DFT, from supercells' stresses, with each method on its own lattice. Against measurements, and as a share of their mean size, HSE06 missed the volumes of 12 dopants in Si, Ge, GaAs and diamond by 20% on average, the pressure shifts of 16 levels in Si, Ge, GaAs and InP by 19%, and the traceless dipoles of 6 defects in Si and diamond by 26%, with every clear sign right. Most of those levels' shifts are largely the band's own. No other host was checked, and so no oxide or nitride."], "members": [{"member": "C on a site of O", "HSE06": 6.8, "DD-r²SCAN": 7.6, "r²SCAN": 7.6}, {"member": "a vacancy of O", "HSE06": 1.4, "DD-r²SCAN": 2.0, "r²SCAN": 2.1}], "agreement": {"margin": 0.7, "all methods": {"on_each_member's_sign": {"agree": 2, "disagree": 0}, "on_each_pair's_order": {"agree": 1, "disagree": 0}}, "DD-r²SCAN against HSE06": {"on_each_member's_sign": {"agree": 2, "disagree": 0}, "on_each_pair's_order": {"agree": 1, "disagree": 0}, "mean_difference": 0.7, "mean_absolute_difference_as_percent_of_the_mean_size": 17.1, "mean_absolute_difference_in_changes_between_members_as_percent_of_their_mean_size": 3.7}, "r²SCAN against HSE06": {"on_each_member's_sign": {"agree": 2, "disagree": 0}, "on_each_pair's_order": {"agree": 1, "disagree": 0}, "mean_difference": 0.75, "mean_absolute_difference_as_percent_of_the_mean_size": 18.3, "mean_absolute_difference_in_changes_between_members_as_percent_of_their_mean_size": 1.9}}}]}